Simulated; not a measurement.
{"series": "The ideal strength of zinc-blende InP in shear on (1 1 1) along [1 1 -2], by its share of Ga on In sites", "what_changes": "the guest's share, in an ordered cell", "about": "These values are gathered from the members' own records, and the series may have further members that aren't given here. A pair of members is compared in the methods that have both. The methods disagree on it if two put it in opposite orders, each by more than any stated margin, and it's otherwise too close to tell if one is within that margin. Signs are counted likewise. A percentage is null where the mean size is within the margin. Agreement between methods doesn't show that they're right.", "quantities": [{"quantity": "the peak stress, in GPa", "methods_and_checks": ["The ideal strength is the first peak of the true stress against the engineering strain, along a path that keeps the cell's periodicity and the symmetry that the load leaves. It is an upper bound for a crystal with no defects, and real ones usually fail far below it. But where a guest's first peak comes at under 65% of the strain of the pure host's, its path is followed on, and a clearly higher peak is given in its place, unless the cell keeps a strain of over 5% along the load, or a change in energy of over 0.2 eV, once it's unloaded from there. Each functional followed its own path in VASP 6.6.1 (a patched build), but any value of HSE06's is an estimate from a single point. Earlier instabilities were tested only in the pure host. Values of this sort haven't been checked against measurements."], "members": [{"member": "1 of 8 In sites", "note": "HSE06's estimate is rough, since on its coarser k-mesh the same estimate of r²SCAN's own stress is 6% off.", "r2SCAN": 4.96, "PBEsol": 4.15, "RPBE": 4.55, "HSE06": 5.76}, {"member": "1 of 4 In sites", "r2SCAN": 5.29, "PBEsol": 4.36, "RPBE": 4.79, "HSE06": 5.86}], "agreement": {"margin": 0.2, "all methods": {"on_each_member's_sign": {"agree": 2, "disagree": 0}, "on_each_pair's_order": {"agree": 0, "disagree": 0, "too_close_to_tell": 1}}, "PBEsol against r2SCAN": {"on_each_member's_sign": {"agree": 2, "disagree": 0}, "on_each_pair's_order": {"agree": 1, "disagree": 0}, "mean_difference": -0.87, "mean_absolute_difference_as_percent_of_the_mean_size": 17.0, "mean_absolute_difference_in_changes_between_members_as_percent_of_their_mean_size": 36.4}, "RPBE against r2SCAN": {"on_each_member's_sign": {"agree": 2, "disagree": 0}, "on_each_pair's_order": {"agree": 1, "disagree": 0}, "mean_difference": -0.455, "mean_absolute_difference_as_percent_of_the_mean_size": 8.9, "mean_absolute_difference_in_changes_between_members_as_percent_of_their_mean_size": 27.3}, "HSE06 against r2SCAN": {"on_each_member's_sign": {"agree": 2, "disagree": 0}, "on_each_pair's_order": {"agree": 0, "disagree": 0, "too_close_to_tell": 1}, "mean_difference": 0.685, "mean_absolute_difference_as_percent_of_the_mean_size": 13.4, "mean_absolute_difference_in_changes_between_members_as_percent_of_their_mean_size": 69.7}}}, {"quantity": "the peak stress's change from the pure host's, in per cent", "methods_and_checks": ["The ideal strength is the first peak of the true stress against the engineering strain, along a path that keeps the cell's periodicity and the symmetry that the load leaves. It is an upper bound for a crystal with no defects, and real ones usually fail far below it. But where a guest's first peak comes at under 65% of the strain of the pure host's, its path is followed on, and a clearly higher peak is given in its place, unless the cell keeps a strain of over 5% along the load, or a change in energy of over 0.2 eV, once it's unloaded from there. Each functional followed its own path in VASP 6.6.1 (a patched build), but any value of HSE06's is an estimate from a single point. Earlier instabilities were tested only in the pure host. Values of this sort haven't been checked against measurements."], "members": [{"member": "1 of 8 In sites", "note": "HSE06's estimate is rough, since on its coarser k-mesh the same estimate of r²SCAN's own stress is 6% off.", "r2SCAN": 4.3, "PBEsol": 4.4, "RPBE": 3.3}, {"member": "1 of 4 In sites", "r2SCAN": 11.5, "PBEsol": 9.5, "RPBE": 8.6}], "agreement": {"margin": 2.0, "all methods": {"on_each_member's_sign": {"agree": 2, "disagree": 0}, "on_each_pair's_order": {"agree": 1, "disagree": 0}}, "PBEsol against r2SCAN": {"on_each_member's_sign": {"agree": 2, "disagree": 0}, "on_each_pair's_order": {"agree": 1, "disagree": 0}, "mean_difference": -0.95, "mean_absolute_difference_as_percent_of_the_mean_size": 13.3, "mean_absolute_difference_in_changes_between_members_as_percent_of_their_mean_size": 29.2}, "RPBE against r2SCAN": {"on_each_member's_sign": {"agree": 2, "disagree": 0}, "on_each_pair's_order": {"agree": 1, "disagree": 0}, "mean_difference": -1.95, "mean_absolute_difference_as_percent_of_the_mean_size": 24.7, "mean_absolute_difference_in_changes_between_members_as_percent_of_their_mean_size": 26.4}}}]}